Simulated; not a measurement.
{"formula": "Ba2Zn6In", "space_group": "P-3m1", "property": "Bader charges", "method": {"name": "r²SCAN, with Bader's analysis of the density", "program": "our DFT code", "known_error": "In our tests on over 100 crystals, our DFT code's and VASP's mean charges of an element differed by 0.01 e in the median, and by about 0.3 e at most, in perchlorates, where our DFT code's match a calculation with all the electrons."}, "notes": ["A Bader charge is not an oxidation state: in a salt it's usually smaller, and in an alloy it also counts how the atoms share the space.", "Our own script averages the atoms' charges, and gives any maximum of the density on a bond between two like atoms of a non-metal or metalloid to those atoms.", "Electrons between the atoms, as in an electride, count as an atom's unless the density has a maximum there."], "values": {"mean_charges_e": {"Ba": 1.13, "Zn": -0.28, "In": -0.57}, "mean_basin_volumes_Å3": {"Ba": 26.8, "Zn": 20.6, "In": 30.2}}, "structure": {"cell": {"a": 6.163, "c": 6.301}, "sites": [["Ba", "2d", "1/3", "2/3", 0.1535], ["Zn", "6i", 0.1808, 0.8192, 0.6392], ["In", "1a", 0, 0, 0]], "relaxed_in": "r²SCAN", "starting_structure": "a guess, made by putting other elements into a known structure and scaling its cell"}, "ground_state": {"method": "r²SCAN", "program": "our DFT code", "energy_above_hull_meV_per_atom": 122, "magnetic_order": "none"}, "run_times": {"this_property": ["Our DFT code, r²SCAN single point with Bader charges (9 atoms, 486 k-points): 18 s on 4 vCPUs (AMD EPYC)."]}}